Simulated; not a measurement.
{"title": "Diffusion of Mg through ZrC, as an interstitial", "series": ["Guests in ZrC, between the sites", "Mg in conducting carbides, between the sites"], "method": "Plane-wave PAW DFT in our DFT code, in a neutral periodic cell of the ideal crystal, of fixed size, at 0 K, with no zero-point energy or spin–orbit coupling. The learned potential PET-OMat-S 1.0 proposed starting structures, and gives none of the values. r²SCAN relaxed them with quicker settings: a 2×2×2 k-mesh, a smearing of 0.2 eV, coarser grids, larger cores for a host's late metals, and plane waves that fade out around 390 eV. r²SCAN's energies are single points at those structures, on a 5×5×5 mesh (interpolated from a coarser one) with that cutoff at 390 eV and a search for lower electronic and magnetic states, and are extrapolated from a smearing of 0.1 eV to none. PBEsol, RPBE and optB86b-vdW gave single points on the coarse mesh, with spin only where r²SCAN has moments and with those structures stretched to each one's own lattice, and take r²SCAN's correction for the mesh.", "search": "The potential found 5 forms and tried 36 paths between them. r²SCAN then made 10 relaxations, screened the saddles that could matter by single points, and made 1 climbing-image elastic band, from bent starts. No saddle's vibrations were calculated. The search lets the guest push out a host atom that stays near, but adds no other defect to the ideal crystal. This is diffusion through the perfect lattice, while in a real film grain boundaries are often much faster.", "definitions": "The migration barrier is the highest saddle of the lowest path found on which the guest can travel without end, over the defect's lowest form. The highest saddle over the guest's own element is the solution energy plus the barrier. The guest comes from hexagonal close-packed Mg. The host's formation energy takes its carbon from diamond. A relaxation volume is by how much the defect would swell a free crystal, and directions are on the conventional cell's three axes.", "known_errors": "Interstitials' barriers in compounds haven't been checked against measurements. In tests, a final mesh 1.6 times as dense moved 9 barriers by 0.01 eV on average (0.4% of their size, and 0.03 eV at most), and 21 vacancies' formation energies by 0.03 eV on average (1.4% of their size, and 0.13 eV at most). Cells of twice the size moved 14 barriers by 0.09 eV on average (3.0% of their size, and 0.39 eV at most), and 12 vacancies' formation energies by 0.07 eV on average (2.3% of their size, and 0.29 eV at most). VASP in our DFT code's place moved 7 barriers by 0.01 eV on average (0.3% of their size, and 0.02 eV at most), and 4 vacancies' formation energies by 0.01 eV on average (0.3% of their size, and 0.02 eV at most). The search can miss a lower path or form. Of 53 routes that a test searched again, twice as hard and with other potentials, 4 ended with a saddle or a resting form over 0.1 eV lower, and 2 with one that much higher, by up to 23% of the barrier. ", "host": {"name": "ZrC", "structure": "rock salt", "space_group": "Fm-3m (225)", "r²SCAN lattice constants, Å": [4.712, 4.712, 4.712], "r²SCAN bulk modulus, GPa": 230, "supercell": "128 sites, at least 13.33 Å from their images", "formation energy, eV per atom": {"r²SCAN": -1.06, "PBEsol": -0.93, "RPBE": -0.92, "optB86b-vdW": -0.99}, "r²SCAN mean Bader charges, e": {"Zr": 2.0, "C": -2.0}, "r²SCAN chemical potentials, in eV from the pure elements'": {"Zr-rich (where C vacancies cost nothing)": {"Zr": -0.98, "C": -1.14}, "C-rich": {"Zr": -2.13, "C": 0.0}}}, "values": {"migration barrier, eV": {"r²SCAN": 1.54, "PBEsol": 1.47, "RPBE": 1.4, "optB86b-vdW": 1.48}, "solution energy, eV": {"r²SCAN": 6.72, "PBEsol": 7.01, "RPBE": 6.88, "optB86b-vdW": 6.85}, "highest saddle over the guest's own element, eV": {"r²SCAN": 8.26, "PBEsol": 8.48, "RPBE": 8.28, "optB86b-vdW": 8.34}, "directions": "That barrier is for travel in all three dimensions.", "agreement": "r²SCAN, PBEsol, RPBE and optB86b-vdW put the migration barrier from 1.40 to 1.54 eV, a spread of 9% of r²SCAN's value."}, "rates": {"about": "Each is log₁₀ of a rate in s⁻¹, as ν exp(−E/kT) with that functional's energy. ν is 7.4 THz, the frequency in a sine-shaped well of the limiting hop's r²SCAN height, length and mass. That leaves out the entropy and the number of equivalent hops, which can add two or more decades, and an error of 0.1 eV is 0.75 decades at 400 °C.", "one interstitial's passages over the highest saddle": {"100 °C": {"r²SCAN": -7.9, "PBEsol": -7.0, "RPBE": -6.0, "optB86b-vdW": -7.2}, "400 °C": {"r²SCAN": 1.4, "PBEsol": 1.9, "RPBE": 2.4, "optB86b-vdW": 1.8}, "800 °C": {"r²SCAN": 5.6, "PBEsol": 6.0, "RPBE": 6.3, "optB86b-vdW": 5.9}}}, "the lowest form, in r²SCAN": {"form": "The guest lies off the sites, 2.03 Å from the nearest.", "guest's nearest atoms' distances, Å": {"C": [2.08, 2.08, 2.08, 2.09], "Zr": [2.36, 2.36, 2.36, 2.36]}, "guest's Bader charge, e": 1.54, "guest's Bader volume, Å³": 4.1, "guest's moment, μB": 0.0, "relaxation volume, Å³": 17.7, "atoms around the guest (x y z from it, Å)": "C -1.21 1.20 1.20; C 1.20 1.20 -1.21; C 1.20 -1.21 1.20; C -1.21 -1.21 -1.21; Zr 1.36 1.36 1.36; Zr -1.37 1.35 -1.37; Zr -1.37 -1.37 1.35; Zr 1.35 -1.37 -1.37"}, "the highest saddle, in r²SCAN": {"on a hop in which": "the guest moves 2.34 Å", "guest's nearest atoms' distances, Å": {"C": [1.93, 1.94], "Zr": [2.22, 2.22]}, "guest's Bader charge, e": 1.53, "guest's Bader volume, Å³": 4.5, "guest's moment, μB": 0.0, "relaxation volume, Å³": 20.0, "atoms around the guest (x y z from it, Å)": "C 0.00 -1.37 1.37; C 0.00 1.37 -1.37; Zr 0.00 1.57 1.56; Zr 0.00 -1.56 -1.57; C 2.27 1.20 1.19; C -2.27 -1.19 -1.20; C -2.27 1.20 1.19; C 2.27 -1.19 -1.20; Zr -2.32 -1.20 1.20; Zr 2.32 -1.20 1.20; Zr -2.32 1.20 -1.21; Zr 2.32 1.21 -1.21"}, "path": {"about": "Energies here are r²SCAN's with the quicker settings, over form A, which is the lowest with the final ones. These hops can be repeated without end, and each round advances the guest by 2.36 Å along [0 0 1] on average.", "forms": {"A": {"energy, eV": 0.0, "form": "The guest lies off the sites, 2.03 Å from the nearest."}}, "hops": [{"from": "A", "to": "A", "in which": "the guest moves 2.34 Å", "top, eV": 1.51}]}, "run_times": ["r²SCAN relaxation of the perfect supercell, in our DFT code (128 atoms): 56 s on 16 vCPUs (AMD EPYC).", "r²SCAN single points at the full cutoff, on the fine mesh with a search for lower electronic states, and on the coarse mesh, in our DFT code (128 atoms): 667 s on 16 vCPUs (AMD EPYC).", "single points in PBEsol, RPBE, optB86b-vdW, in our DFT code (128 atoms): 83 s on 8 vCPUs (AMD EPYC).", "relaxations of a reference crystal or molecule in each functional, in our DFT code, 8 runs (2 to 8 atoms): 4 to 13 s each on 8 vCPUs (AMD EPYC).", "a search for forms and paths with the learned potential PET-OMat-S 1.0, which only proposes structures (129 atoms): 642 s on 8 vCPUs (AMD EPYC).", "a stretch of the search for the lowest path, which is many r²SCAN relaxations and elastic bands, in our DFT code (129 atoms): 50 s on one H100.", "r²SCAN single points at the full cutoff, on the fine mesh with a search for lower electronic states, and on the coarse mesh, in our DFT code, 2 runs (129 atoms): 27 to 29 s each on one H100.", "single points in PBEsol, RPBE, optB86b-vdW, in our DFT code (129 atoms): 18 s on one H100."]}